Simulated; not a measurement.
{"formula": "BeAs2", "space_group": "P2_1/c", "property": "Bader charges", "method": {"name": "r²SCAN, with Bader's analysis of the density", "program": "our DFT code", "known_error": "In our tests on over 100 crystals, our DFT code's and VASP's mean charges of an element differed by 0.01 e in the median, and by about 0.3 e at most, in perchlorates, where our DFT code's match a calculation with all the electrons."}, "notes": ["Sites are numbered by element in the order of the structure's list, and are given only where an element's atoms differ by 0.05 e or more.", "A Bader charge is not an oxidation state: in a salt it's usually smaller, and in an alloy it also counts how the atoms share the space.", "Our own script averages the atoms' charges, and gives any maximum of the density on a bond between two like atoms of a non-metal or metalloid to those atoms."], "values": {"mean_charges_e": {"Be": 1.56, "As": -0.78}, "charges_of_unlike_sites_e": {"As1": -0.82, "As2": -0.76, "As3": -0.76, "As4": -0.78}, "mean_basin_volumes_Å3": {"Be": 2.7, "As": 27.6}}, "structure": {"cell": {"a": 8.656, "b": 7.284, "c": 7.528, "beta": 102.58}, "sites": [["Be", "4e", 0.0925, 0.2488, 0.3983], ["Be", "4e", 0.3852, 0.5955, 0.7214], ["As", "4e", 0.0465, 0.7472, 0.3865], ["As", "4e", 0.241, 0.5046, 0.4462], ["As", "4e", 0.2394, 0.5073, 0.9234], ["As", "4e", 0.3983, 0.5861, 0.224]], "relaxed_in": "r²SCAN", "starting_structure": "a guess, made by putting other elements into another crystal's structure, and relaxing or resizing it with learned potentials"}, "ground_state": {"method": "r²SCAN", "program": "our DFT code", "energy_above_hull_meV_per_atom": 0, "magnetic_order": "none"}, "notes_on_the_results": {"notes": ["The remaining notes are on the crystal's structure and ground state.", "At its size, the gap in r²SCAN is typically 20 to 40% too narrow, by our tests, and can be under half the real one."]}, "run_times": {"this_property": ["Our DFT code, r²SCAN single point with Bader charges (24 atoms, 90 k-points): 12 s on 16 vCPUs (AMD EPYC)."]}}